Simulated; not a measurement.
{"material": "P31c Ge₃N₄(10-10) on Pm-3m BaSnO₃(110)", "family": "junctions of semiconductors and insulators", "design": {"substrate": "BaSnO3", "film": "Ge3N4", "fit": 1}, "method": "One abrupt interface between two stoichiometric slabs in vacuum, at 0 K, with the film strained to the substrate. Indices are on the axes of each space group's standard setting. Each crystal was relaxed beforehand in r²SCAN+rVV10 in VASP. The learned potential PET-MAD ranked its faces and endings, and with D3 chose the arrangement, and but for magnetic metals and some other magnets set the film's thinning and inner displacements and each slab's far face, which DFT holds as they are. r²SCAN+rVV10 in our DFT code (PAW, 480 eV, dipole correction) relaxed up to 6 Å on each side of the interface, and the same atoms of each slab alone, for up to three pairs of endings. The values are those of the pair with the highest work of separation less the cost of its two cuts, which is the potential's less what the bare slabs gain in DFT. Band edges are those of the unstrained bulk crystals in HSE06, plus any spin–orbit shift from r²SCAN in VASP, lined up by the atoms' potentials in each slab's middle, and followed to the interface along any field there.", "check_against_measurements": {"summary": "The valence offsets were compared with published measurements on 103 pairs, whatever face was measured, and the conduction offsets on 40, many of them derived from measured gaps. They were 0.91 and 0.93 eV off (root mean square). Half of the valence offsets were within 0.38 eV, but 19 missed by over 1 eV, and the worst by 3.9 eV. Sorted afterwards, those with a face that is said to be made neutral by a partly filled plane, or with a warning of a field, did no better than predicting no change, and those with a gap of over 6 eV were about 1.2 eV off. The work and the dipole are unchecked. About a fifth of the library was added after this comparison: most of its magnets, ordered alloys and semimetals, every crystal of over 24 atoms, and those with Pr, Nd or a noble gas.", "properties": {"valence offset": {"bar": "missed, with a mean error in a change of 0.92 eV, against a bar of 0.35 and 1.76 for predicting no change", "least_change_taken_as_resolved": "0.95 eV"}, "conduction offset": {"bar": "missed, with a mean error in a change of 0.70 eV, against a bar of 0.35 and 1.42 for predicting no change", "least_change_taken_as_resolved": "0.95 eV"}}}, "warnings": ["Only those faces of Ge₃N₄ that have small cells were tried, so it may have one of lower energy.", "Nothing tests how far the two crystals would react in time, or whether this interface could be grown. Other faces, endings or oxygen contents can give very different values."], "caution": "Some of these results are doubtful; see the notes after them.", "substrate": {"formula": "BaSnO3", "space_group": "Pm-3m", "lattice_lengths_A": [4.123, 4.123, 4.123], "face": "(110)", "cells_in_the_ending": 1, "outer_planes_before_relaxing": "O, BaSnO at 1.5 Å, O₂ at 2.9 Å (the cut goes through a plane of O₂, and leaves it partly filled, with O)", "on_the_relaxed_bare_face": "each element's outermost atom lies at a depth of 0.0 Å for O, 1.0 Å for Ba and 1.2 Å for Sn", "hse06_gap_eV": 2.58, "r2scan_rvv10_gap_without_spin_orbit_coupling_eV": 1.63, "spin_orbit_coupling_included": true, "bare_ionisation_energy_eV": 7.59, "bare_electron_affinity_eV": 5.0}, "film": {"formula": "Ge3N4", "space_group": "P31c", "lattice_lengths_A": [8.207, 8.207, 5.936], "face": "(10-10)", "cells_in_the_ending": 1, "outer_planes_before_relaxing": "Ge, GeN at 0.7 Å, N₄ at 1.3 Å, Ge at 1.8 Å (the cut goes through a plane of Ge₂, and leaves it partly filled, with Ge)", "on_the_relaxed_bare_face": "each element's outermost atom lies at a depth of 0.0 Å for Ge and 0.1 Å for N", "note": "The lattice lengths are the unstrained crystal's, and the bare levels the strained film's.", "hse06_gap_eV": 3.82, "r2scan_rvv10_gap_without_spin_orbit_coupling_eV": 2.77, "spin_orbit_coupling_included": true, "bare_ionisation_energy_eV": 6.59, "bare_electron_affinity_eV": 2.77}, "fit": "1 cell of Ge₃N₄(10-10) on 2 of BaSnO₃(110), with [0001] along [1-10], in 48.1 Å² and 154 atoms; the film is strained by +0.5% and −1.8% in the plane and +0.4% along its normal", "values": {"valence_offset_eV": 2.36, "conduction_offset_eV": 3.6, "work_of_separation_J_per_m2": 1.69, "shortest_distance_across_A": 1.83, "interface_dipole_eV": 1.37, "alignment": "staggered (type II), with the lower conduction edge in BaSnO₃ and the higher valence edge in Ge₃N₄"}, "standard_errors": {"valence_offset_eV": 0.2, "conduction_offset_eV": 0.2, "interface_dipole_eV": 0.2}, "definitions": {"valence_offset_eV": "The film's valence edge less the substrate's.", "conduction_offset_eV": "The film's conduction edge less the substrate's.", "work_of_separation_J_per_m2": "The energy to part the interface into two relaxed slabs, with the film still strained.", "shortest_distance_across_A": "The shortest distance between an atom of the substrate and one of the film.", "interface_dipole_eV": "How far joining raises the film's levels against the substrate's, from where a common vacuum level puts them.", "standard_errors": "Rough allowances for tied endings, a field in a slab, charge in r²SCAN's bands or a semimetal's gap on the k-mesh. They aren't statistical, and leave out the method's own error."}, "search": ["the learned potential PET-MAD, with D3's dispersion, relaxed 32 placings, and has a work of separation of 1.91 J/m² for this one", "BaSnO₃ ends, before relaxing and in one cell of its face, in O, BaSnO at 1.5 Å, O₂ at 2.9 Å (the cut goes through a plane of O₂, and leaves it partly filled, with O)", "Ge₃N₄ ends, before relaxing and in one cell of its face, in Ge, GeN at 0.7 Å, N₄ at 1.3 Å, Ge at 1.8 Å (the cut goes through a plane of Ge₂, and leaves it partly filled, with Ge)"], "other_endings": [], "bonding": "shortest distance across 1.83 Å (Ge–O, the film's atom first); contacts within 1.17 times their covalent radii and 0.7 Å of both atoms' shortest: Ge–O 4.2 per nm² at 1.83–1.84 Å, N–Ba 8.3 per nm² at 2.40–3.02 Å", "structure": {"cell_A": [[0.0, 5.831, 0.0], [-8.247, 0.0, 0.0], [0.0, 0.0, 56.0]], "symbols": "O Ba Sn O O O Ba Sn O O O Ba Sn O O O Ba Sn O O O Ba Sn O O O Ba Sn O O O Ba Sn O O O Ba Sn O O O Ba Sn O O O Ba Sn O O O Ba Sn O O O Ba Sn O O O Ba Sn O O O Ba Sn O O Ge Ge N N N N N Ge Ge Ge Ge N N N N N N Ge Ge Ge Ge N N N N N Ge Ge Ge Ge N N N N N Ge Ge Ge Ge N N N N N N Ge Ge Ge Ge N N N N N Ge Ge Ge Ge N N N N N Ge Ge Ge Ge N N N N N N Ge Ge Ge Ge N N N N N Ge Ge", "substrate_atoms": 70, "positions_from_the_learned_potential_A": [[-2.06, 4.47, 6.98], [-4.12, 5.68, 7.98], [-2.06, 2.97, 8.22], [-4.12, 2.62, 8.13], [-2.06, 1.3, 9.42], [-2.07, 4.23, 9.8], [-4.13, 2.89, 11.1], [-2.06, 5.83, 11.06], [-4.12, 0.02, 11.05], [-2.06, 4.37, 12.53], [-2.06, 1.46, 12.53], [-4.12, 0.0, 13.99], [-2.06, 2.92, 13.99], [-4.12, 2.92, 13.99], [-2.06, 1.46, 15.44], [-2.06, 4.37, 15.44], [-4.12, 2.92, 16.9], [-2.06, 0.0, 16.9], [-4.12, 0.0, 16.9], [-2.06, 4.37, 18.36], [-2.06, 1.46, 18.36], [-4.12, 0.0, 19.82], [-2.06, 2.92, 19.82], [-4.12, 2.92, 19.82], [-2.06, 1.46, 21.27], [-2.06, 4.37, 21.27], [-4.1, 2.89, 22.61], [-2.03, 0.01, 22.77], [-4.12, 5.78, 22.77], [-2.14, 4.24, 24.15], [-2.18, 1.48, 24.24], [-3.99, 5.65, 25.62], [-1.85, 2.93, 25.65], [-3.5, 2.2, 26.63], [-1.84, 4.57, 26.91], [-6.18, 4.47, 6.98], [-8.25, 5.68, 7.98], [-6.18, 2.97, 8.22], [-8.25, 2.62, 8.13], [-6.18, 1.3, 9.42], [-6.19, 4.23, 9.8], [-0.0, 2.89, 11.1], [-6.19, 5.83, 11.06], [-0.0, 0.02, 11.05], [-6.18, 4.37, 12.53], [-6.18, 1.46, 12.53], [0.0, 0.0, 13.99], [-6.18, 2.92, 13.99], [0.0, 2.92, 13.99], [-6.18, 1.46, 15.44], [-6.18, 4.37, 15.44], [0.0, 2.92, 16.9], [-6.18, 0.0, 16.9], [0.0, 0.0, 16.9], [-6.18, 4.37, 18.36], [-6.18, 1.46, 18.36], [0.0, 0.0, 19.82], [-6.18, 2.92, 19.82], [0.0, 2.92, 19.82], [-6.18, 1.46, 21.27], [-6.18, 4.37, 21.27], [-0.05, 2.92, 22.57], [-6.2, 5.82, 22.73], [-8.24, 0.06, 22.7], [-6.23, 4.21, 24.01], [-5.93, 1.34, 24.4], [-7.47, 5.79, 27.48], [-6.39, 2.91, 25.48], [-8.23, 2.4, 26.04], [-5.66, 4.0, 26.84], [-3.88, 4.89, 49.02], [-2.16, 2.11, 48.25], [-3.58, 3.11, 48.81], [-2.91, 0.36, 48.32], [-0.56, 2.62, 48.58], [-5.59, 4.69, 48.37], [-6.24, 1.71, 47.98], [-5.1, 3.01, 47.71], [-6.04, 0.12, 47.13], [-2.96, 0.17, 46.42], [-7.92, 2.05, 47.14], [-7.71, 0.28, 46.41], [-2.11, 1.77, 46.3], [-4.65, 3.11, 45.92], [-4.68, 0.14, 45.89], [-2.03, 4.58, 45.87], [-7.59, 3.26, 45.74], [-0.27, 4.83, 45.4], [-2.92, 3.08, 45.33], [-6.05, 3.06, 44.77], [-4.99, 0.14, 44.11], [-5.98, 4.53, 43.69], [-5.94, 1.62, 43.66], [-0.52, 5.18, 43.57], [-2.86, 3.2, 43.5], [-3.42, 0.29, 43.18], [-2.19, 4.8, 42.88], [-7.35, 4.8, 42.48], [-3.22, 1.88, 42.29], [-6.31, 1.88, 41.88], [-7.54, 3.2, 41.58], [-6.99, 0.29, 41.26], [-4.65, 2.26, 41.19], [-1.82, 4.53, 41.1], [-1.86, 1.61, 41.08], [-0.85, 3.05, 40.62], [-1.93, 0.14, 40.0], [-7.05, 0.13, 39.44], [-4.42, 1.87, 39.41], [-3.54, 0.28, 39.14], [-6.15, 1.61, 38.83], [-0.52, 3.06, 38.81], [-0.52, 0.15, 38.81], [-6.14, 4.53, 38.79], [-3.54, 3.19, 38.49], [-4.42, 4.79, 38.22], [-7.05, 3.05, 38.19], [-1.93, 3.05, 37.63], [-0.85, 0.14, 37.0], [-1.86, 4.53, 36.55], [-1.82, 1.62, 36.52], [-4.65, 5.18, 36.43], [-6.98, 3.2, 36.36], [-7.54, 0.29, 36.04], [-6.31, 4.8, 35.75], [-3.22, 4.8, 35.34], [-7.35, 1.88, 35.15], [-2.19, 1.88, 34.74], [-3.42, 3.2, 34.44], [-2.86, 0.29, 34.12], [-0.52, 2.26, 34.05], [-5.94, 4.53, 33.96], [-5.98, 1.61, 33.94], [-4.98, 3.05, 33.48], [-6.04, 0.14, 32.85], [-2.88, 0.12, 32.3], [-0.28, 1.87, 32.25], [-7.65, 0.27, 32.0], [-2.02, 1.61, 31.71], [-4.67, 3.07, 31.69], [-4.61, 0.18, 31.7], [-1.95, 4.49, 31.78], [-7.68, 3.13, 31.25], [-0.25, 4.79, 30.98], [-2.92, 3.09, 31.16], [-6.04, 3.14, 30.39], [-5.04, 0.11, 29.9], [-6.23, 4.71, 29.58], [-5.59, 1.79, 29.17], [-0.73, 5.39, 29.36], [-2.91, 3.24, 29.31], [-3.61, 0.22, 28.68], [-2.24, 4.82, 28.67], [-3.87, 2.03, 28.39]], "relaxed_positions_A": [[-2.06, 4.47, 6.98], [-4.12, 5.68, 7.98], [-2.06, 2.97, 8.22], [-4.12, 2.62, 8.13], [-2.06, 1.3, 9.42], [-2.07, 4.23, 9.8], [-4.13, 2.89, 11.1], [-2.06, 5.83, 11.06], [-4.12, 0.02, 11.05], [-2.06, 4.37, 12.53], [-2.06, 1.46, 12.53], [-4.12, 0.0, 13.99], [-2.06, 2.92, 13.99], [-4.12, 2.92, 13.99], [-2.06, 1.46, 15.44], [-2.06, 4.37, 15.44], [-4.12, 2.92, 16.9], [-2.06, 0.0, 16.9], [-4.12, 0.0, 16.9], [-2.06, 4.37, 18.36], [-2.06, 1.46, 18.36], [-4.12, 0.0, 19.82], [-2.06, 2.92, 19.82], [-4.12, 2.92, 19.82], [-2.06, 1.46, 21.27], [-2.06, 4.37, 21.27], [-4.11, 2.89, 22.63], [-2.05, 0.01, 22.79], [-4.12, 5.78, 22.71], [-2.17, 4.24, 24.13], [-2.23, 1.5, 24.22], [-4.01, 5.64, 25.68], [-1.87, 2.94, 25.65], [-3.52, 2.23, 26.61], [-1.83, 4.56, 26.88], [-6.18, 4.47, 6.98], [-8.25, 5.68, 7.98], [-6.18, 2.97, 8.22], [-8.25, 2.62, 8.13], [-6.18, 1.3, 9.42], [-6.19, 4.23, 9.8], [-0.0, 2.89, 11.1], [-6.19, 5.83, 11.06], [-0.0, 0.02, 11.05], [-6.18, 4.37, 12.53], [-6.18, 1.46, 12.53], [0.0, 0.0, 13.99], [-6.18, 2.92, 13.99], [0.0, 2.92, 13.99], [-6.18, 1.46, 15.44], [-6.18, 4.37, 15.44], [0.0, 2.92, 16.9], [-6.18, 0.0, 16.9], [0.0, 0.0, 16.9], [-6.18, 4.37, 18.36], [-6.18, 1.46, 18.36], [0.0, 0.0, 19.82], [-6.18, 2.92, 19.82], [0.0, 2.92, 19.82], [-6.18, 1.46, 21.27], [-6.18, 4.37, 21.27], [-0.06, 2.91, 22.62], [-6.2, 5.82, 22.75], [-8.25, 0.06, 22.68], [-6.21, 4.21, 24.0], [-5.9, 1.36, 24.35], [-7.4, 5.9, 27.59], [-6.38, 2.91, 25.49], [-8.25, 2.35, 25.86], [-5.7, 4.01, 26.86], [-3.86, 4.89, 49.03], [-2.15, 2.11, 48.26], [-3.56, 3.11, 48.81], [-2.89, 0.36, 48.33], [-0.54, 2.62, 48.59], [-5.57, 4.69, 48.38], [-6.23, 1.71, 47.98], [-5.08, 3.01, 47.71], [-6.02, 0.12, 47.13], [-2.94, 0.17, 46.43], [-7.9, 2.05, 47.14], [-7.69, 0.28, 46.41], [-2.09, 1.77, 46.3], [-4.63, 3.11, 45.93], [-4.66, 0.14, 45.89], [-2.02, 4.59, 45.87], [-7.58, 3.26, 45.74], [-0.25, 4.83, 45.4], [-2.9, 3.08, 45.33], [-6.04, 3.06, 44.77], [-4.97, 0.14, 44.12], [-5.96, 4.53, 43.69], [-5.92, 1.62, 43.67], [-0.51, 5.18, 43.58], [-2.84, 3.2, 43.51], [-3.4, 0.29, 43.18], [-2.17, 4.8, 42.89], [-7.33, 4.8, 42.48], [-3.21, 1.89, 42.29], [-6.29, 1.89, 41.88], [-7.52, 3.2, 41.59], [-6.97, 0.29, 41.27], [-4.63, 2.26, 41.19], [-1.8, 4.53, 41.1], [-1.84, 1.62, 41.08], [-0.83, 3.05, 40.62], [-1.91, 0.14, 40.0], [-7.03, 0.13, 39.44], [-4.4, 1.87, 39.41], [-3.52, 0.28, 39.14], [-6.13, 1.61, 38.84], [-0.51, 3.06, 38.82], [-0.51, 0.15, 38.82], [-6.13, 4.53, 38.8], [-3.53, 3.19, 38.49], [-4.4, 4.79, 38.22], [-7.03, 3.05, 38.19], [-1.91, 3.05, 37.63], [-0.83, 0.14, 37.01], [-1.84, 4.53, 36.55], [-1.8, 1.62, 36.53], [-4.63, 5.18, 36.44], [-6.97, 3.2, 36.37], [-7.53, 0.29, 36.04], [-6.29, 4.8, 35.75], [-3.2, 4.8, 35.34], [-7.33, 1.89, 35.15], [-2.17, 1.89, 34.74], [-3.4, 3.2, 34.45], [-2.85, 0.29, 34.13], [-0.51, 2.26, 34.05], [-5.93, 4.53, 33.96], [-5.96, 1.62, 33.94], [-4.96, 3.05, 33.49], [-6.02, 0.14, 32.86], [-2.86, 0.12, 32.32], [-0.26, 1.87, 32.26], [-7.62, 0.28, 31.97], [-1.99, 1.6, 31.7], [-4.65, 3.06, 31.69], [-4.58, 0.16, 31.7], [-1.93, 4.49, 31.76], [-7.67, 3.14, 31.23], [-0.23, 4.8, 31.0], [-2.9, 3.08, 31.17], [-6.02, 3.13, 30.4], [-4.99, 0.1, 29.91], [-6.18, 4.69, 29.55], [-5.56, 1.78, 29.18], [-0.7, 5.37, 29.35], [-2.88, 3.23, 29.3], [-3.58, 0.21, 28.64], [-2.21, 4.81, 28.66], [-3.86, 2.03, 28.4]], "largest_force_eV_per_A": 0.039}, "notes_on_the_results": {"warnings": ["The slab of BaSnO₃ carries a field, by which its levels are put 0.16 eV lower at the interface than in its middle. The values are less sure for that.", "BaSnO₃'s bare levels, and so the dipole, are those of its partly filled plane, and may be far from a real surface's. So may the line-up, where the crystals hardly bond.", "The slab of Ge₃N₄ carries a field, by which its levels are put 0.23 eV higher at the interface than in its middle. The values are less sure for that.", "Alone, the slab of Ge₃N₄ has states deep in its gap, as a face that isn't fully reconstructed does. Its bare levels, the dipole and the work may therefore be far from a real surface's, and so may the line-up where the crystals hardly bond.", "In r²SCAN's narrower gaps the two crystals' bands overlap, so charge that passes between them may make the offsets too small.", "The joined cell has rearranged, moving an atom of Ba in BaSnO₃ by 2.1 Å, and another search could end elsewhere.", "The crystals have begun to react or mix, and the values include that. These atoms have lost at least half of their shortest bonds to their own crystal, and are bonded to the other: 1 O of BaSnO₃ (from Sn to Ge) and 1 Ba of BaSnO₃ (from O to N)."]}, "run_times": ["structure search with the learned potential PET-MAD and D3 (154 atoms): 716 s on 16 vCPUs (AMD EPYC).", "r²SCAN+rVV10 potentials and edges of a bulk crystal in our DFT code, 2 runs (5 to 28 atoms): 8 to 26 s each on 16 vCPUs (AMD EPYC).", "HSE06 band edges of a bulk crystal in our DFT code (5 atoms): 6 s on 16 vCPUs (AMD EPYC).", "HSE06 band edges of a bulk crystal in our DFT code (28 atoms): 16 s on 60 vCPUs (AMD EPYC).", "r²SCAN+rVV10 relaxation of a slab in our DFT code, 3 runs (70 to 154 atoms): 60 to 424 s each on 16 vCPUs (AMD EPYC).", "r²SCAN+rVV10 single point of a slab in our DFT code, 3 runs (70 to 154 atoms): 36 to 217 s each on 16 vCPUs (AMD EPYC)."]}